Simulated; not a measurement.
{"series": "Reactions of SiH(N(CH3)2)3 in the gas: exchange at Si–N(CH3)2", "what_changes": "the other molecule", "about": "These values are gathered from the members' own records, and the series may have further members that aren't given here. A pair of members is compared in the methods that have both. The methods disagree on it if two put it in opposite orders, each by more than any stated margin, and it's otherwise too close to tell if one is within that margin. Signs are counted likewise. A percentage is null where the mean size is within the margin. Agreement between methods doesn't show that they're right.", "quantities": [{"quantity": "the reaction's enthalpy at 298 K, in kJ/mol", "methods_and_checks": ["Single points in def2-TZVPD in PySCF, on ωB97X-D3(BJ) structures (or in a few cases ωB97X-V's) that the learned potential OrbMol-v2 proposed, with harmonic thermal terms. Each is one reaction of free molecules in the gas, which was listed by rule, and the pair may react faster in another way. Against measurements on small molecules, ωB97M-V missed three of our five marks. Its reaction enthalpies are off by 7 kJ/mol on average (8%) in 27 cases with no transition metal, which passed, and by 20 (24%) in 14 with one, which missed. Its 16 rates of abstraction are off threefold on average, which passed. Its 12 other rates are off twentyfold, and their changes between like cases by 106%, which missed. The worst are its only two of transition metals: Ti(NMe2)4 with NH3 is ten million times too slow, for no known reason, and Fe(CO)4 with H2, which changes spin, 20,000 times too fast. Its 20 activation energies are off by 7 kJ/mol (42%), which missed. In that order CCSD(T), which lacks that Ti case, is off by 6%, 16%, elevenfold, eightfold and 21%. Four more cases have no calculated rate. Nearly all the rates are of silanes and germanes, and none is of Mo, W, Ru, Rh or Ir, nor of an exchange between centres, a silylation, an addition to an oxo or a transfer of O."], "members": [{"member": "SiH(N(CH3)2)3 + Al(CH3)3 → SiH(CH3)(N(CH3)2)2 + Al(N(CH3)2)(CH3)2", "note": "Its own record has doubts.", "ωB97M-V": -26.1, "PW6B95-D3(BJ)": -29.6, "PBE0-D3(BJ)": -28.2, "r²SCAN-D4": -30.5}, {"member": "SiH(N(CH3)2)3 + AlCl3 → SiHCl(N(CH3)2)2 + Al(N(CH3)2)Cl2", "note": "Its own record has doubts.", "ωB97M-V": 9.9, "PW6B95-D3(BJ)": 5.5, "PBE0-D3(BJ)": 7.0, "r²SCAN-D4": 7.6}, {"member": "SiH(N(CH3)2)3 + AlH3 → SiH2(N(CH3)2)2 + AlH2(N(CH3)2)", "note": "Its own record has doubts.", "ωB97M-V": -24.2, "PW6B95-D3(BJ)": -30.8, "PBE0-D3(BJ)": -28.3, "r²SCAN-D4": -32.2}, {"member": "SiH(N(CH3)2)3 + BH3 → SiH2(N(CH3)2)2 + BH2N(CH3)2", "note": "Its own record has doubts.", "ωB97M-V": -93.5, "PW6B95-D3(BJ)": -103.3, "PBE0-D3(BJ)": -101.3, "r²SCAN-D4": -100.2}, {"member": "SiH(N(CH3)2)3 + CH3OH → SiH(N(CH3)2)2(OCH3) + HN(CH3)2", "ωB97M-V": -46.8, "PW6B95-D3(BJ)": -49.7, "PBE0-D3(BJ)": -43.3, "r²SCAN-D4": -49.3}, {"member": "SiH(N(CH3)2)3 + CH3SH → SiH(N(CH3)2)2(SCH3) + HN(CH3)2", "note": "Its own record has doubts.", "ωB97M-V": 6.9, "PW6B95-D3(BJ)": 1.1, "PBE0-D3(BJ)": -1.9, "r²SCAN-D4": 1.3}, {"member": "SiH(N(CH3)2)3 + GeH4 → SiH2(N(CH3)2)2 + GeH3N(CH3)2", "ωB97M-V": 76.2, "PW6B95-D3(BJ)": 72.3, "PBE0-D3(BJ)": 72.7, "r²SCAN-D4": 74.2}, {"member": "SiH(N(CH3)2)3 + HBr → SiHBr(N(CH3)2)2 + HN(CH3)2", "note": "Its own record has doubts.", "ωB97M-V": -35.0, "PW6B95-D3(BJ)": -41.2, "PBE0-D3(BJ)": -41.6, "r²SCAN-D4": -38.9}, {"member": "SiH(N(CH3)2)3 + HCOOH → SiH(N(CH3)2)2(OCHO) + HN(CH3)2", "note": "Its own record has doubts.", "ωB97M-V": -40.7, "PW6B95-D3(BJ)": -44.0, "PBE0-D3(BJ)": -36.9, "r²SCAN-D4": -42.4}, {"member": "SiH(N(CH3)2)3 + HCl → SiHCl(N(CH3)2)2 + HN(CH3)2", "note": "Its own record has doubts.", "ωB97M-V": -40.4, "PW6B95-D3(BJ)": -46.2, "PBE0-D3(BJ)": -44.9, "r²SCAN-D4": -44.7}, {"member": "SiH(N(CH3)2)3 + HI → SiHI(N(CH3)2)2 + HN(CH3)2", "note": "Its own record has doubts.", "ωB97M-V": -20.0, "PW6B95-D3(BJ)": -28.3, "PBE0-D3(BJ)": -30.6, "r²SCAN-D4": -25.1}, {"member": "SiH(N(CH3)2)3 + N2H4 → SiH(N(CH3)2)2(NHNH2) + HN(CH3)2", "ωB97M-V": 3.1, "PW6B95-D3(BJ)": -0.1, "PBE0-D3(BJ)": 2.5, "r²SCAN-D4": 0.8}, {"member": "SiH(N(CH3)2)3 + PH3 → CH3N(CH3)SiH(PH2)N(CH3)CH3 + HN(CH3)2", "ωB97M-V": 57.1, "PW6B95-D3(BJ)": 48.4, "PBE0-D3(BJ)": 42.0, "r²SCAN-D4": 48.6}, {"member": "SiH(N(CH3)2)3 + Si2H6 → CH3N(CH3)SiH(SiH3)N(CH3)CH3 + SiH3N(CH3)2", "ωB97M-V": 36.2, "PW6B95-D3(BJ)": 31.9, "PBE0-D3(BJ)": 32.9, "r²SCAN-D4": 34.9}, {"member": "SiH(N(CH3)2)3 + Si2H6 → SiH2(N(CH3)2)2 + CH3N(CH3)SiH2SiH3", "ωB97M-V": 33.1, "PW6B95-D3(BJ)": 28.9, "PBE0-D3(BJ)": 30.4, "r²SCAN-D4": 32.4}, {"member": "SiH(N(CH3)2)3 + SiH2Cl2 → SiHCl(N(CH3)2)2 + SiH2ClN(CH3)2", "note": "Its own record has doubts.", "ωB97M-V": -20.7, "PW6B95-D3(BJ)": -23.7, "PBE0-D3(BJ)": -22.8, "r²SCAN-D4": -21.9}, {"member": "SiH(N(CH3)2)3 + SiH4 → CH3N(CH3)SiH(SiH3)N(CH3)CH3 + HN(CH3)2", "ωB97M-V": 89.5, "PW6B95-D3(BJ)": 76.7, "PBE0-D3(BJ)": 68.7, "r²SCAN-D4": 78.1}, {"member": "SiH(N(CH3)2)3 + Zn(C2H5)2 → SiH(CH2CH3)(N(CH3)2)2 + Zn(N(CH3)2)(C2H5)", "ωB97M-V": 33.0, "PW6B95-D3(BJ)": 31.1, "PBE0-D3(BJ)": 29.4, "r²SCAN-D4": 27.6}], "agreement": {"margin": 4.0, "all methods": {"on_each_member's_sign": {"agree": 16, "disagree": 0, "too_close_to_tell": 2}, "on_each_pair's_order": {"agree": 137, "disagree": 1, "too_close_to_tell": 15}}, "PW6B95-D3(BJ) against ωB97M-V": {"on_each_member's_sign": {"agree": 16, "disagree": 0, "too_close_to_tell": 2}, "on_each_pair's_order": {"agree": 140, "disagree": 0, "too_close_to_tell": 13}, "mean_difference": -5.48, "mean_absolute_difference_as_percent_of_the_mean_size": 14.2, "mean_absolute_difference_in_changes_between_members_as_percent_of_their_mean_size": 5.8}, "PBE0-D3(BJ) against ωB97M-V": {"on_each_member's_sign": {"agree": 16, "disagree": 0, "too_close_to_tell": 2}, "on_each_pair's_order": {"agree": 137, "disagree": 1, "too_close_to_tell": 15}, "mean_difference": -5.1, "mean_absolute_difference_as_percent_of_the_mean_size": 15.4, "mean_absolute_difference_in_changes_between_members_as_percent_of_their_mean_size": 11.8}, "r²SCAN-D4 against ωB97M-V": {"on_each_member's_sign": {"agree": 16, "disagree": 0, "too_close_to_tell": 2}, "on_each_pair's_order": {"agree": 142, "disagree": 0, "too_close_to_tell": 11}, "mean_difference": -4.29, "mean_absolute_difference_as_percent_of_the_mean_size": 11.2, "mean_absolute_difference_in_changes_between_members_as_percent_of_their_mean_size": 6.1}}}, {"quantity": "the enthalpy of the fastest path's highest saddle over the free reactants at 298 K, in kJ/mol", "methods_and_checks": ["Single points in def2-TZVPD in PySCF, on ωB97X-D3(BJ) structures (or in a few cases ωB97X-V's) that the learned potential OrbMol-v2 proposed, with harmonic thermal terms. Each is one reaction of free molecules in the gas, which was listed by rule, and the pair may react faster in another way. Against measurements on small molecules, ωB97M-V missed three of our five marks. Its reaction enthalpies are off by 7 kJ/mol on average (8%) in 27 cases with no transition metal, which passed, and by 20 (24%) in 14 with one, which missed. Its 16 rates of abstraction are off threefold on average, which passed. Its 12 other rates are off twentyfold, and their changes between like cases by 106%, which missed. The worst are its only two of transition metals: Ti(NMe2)4 with NH3 is ten million times too slow, for no known reason, and Fe(CO)4 with H2, which changes spin, 20,000 times too fast. Its 20 activation energies are off by 7 kJ/mol (42%), which missed. In that order CCSD(T), which lacks that Ti case, is off by 6%, 16%, elevenfold, eightfold and 21%. Four more cases have no calculated rate. Nearly all the rates are of silanes and germanes, and none is of Mo, W, Ru, Rh or Ir, nor of an exchange between centres, a silylation, an addition to an oxo or a transfer of O."], "members": [{"member": "SiH(N(CH3)2)3 + Al(CH3)3 → SiH(CH3)(N(CH3)2)2 + Al(N(CH3)2)(CH3)2", "note": "Its own record has doubts.", "ωB97M-V": 29.8, "PW6B95-D3(BJ)": 23.7, "PBE0-D3(BJ)": 25.5, "r²SCAN-D4": 27.0}, {"member": "SiH(N(CH3)2)3 + AlH3 → SiH2(N(CH3)2)2 + AlH2(N(CH3)2)", "note": "Its own record has doubts.", "ωB97M-V": -56.5, "PW6B95-D3(BJ)": -71.4, "PBE0-D3(BJ)": -69.2, "r²SCAN-D4": -66.1}, {"member": "SiH(N(CH3)2)3 + BH3 → SiH2(N(CH3)2)2 + BH2N(CH3)2", "note": "Its own record has doubts.", "ωB97M-V": -39.4, "PW6B95-D3(BJ)": -51.3, "PBE0-D3(BJ)": -56.3, "r²SCAN-D4": -52.2}, {"member": "SiH(N(CH3)2)3 + CH3OH → SiH(N(CH3)2)2(OCH3) + HN(CH3)2", "ωB97M-V": 60.0, "PW6B95-D3(BJ)": 60.9, "PBE0-D3(BJ)": 54.8, "r²SCAN-D4": 49.8}, {"member": "SiH(N(CH3)2)3 + CH3SH → SiH(N(CH3)2)2(SCH3) + HN(CH3)2", "note": "Its own record has doubts.", "ωB97M-V": 67.2, "PW6B95-D3(BJ)": 64.0, "PBE0-D3(BJ)": 57.8, "r²SCAN-D4": 59.5}, {"member": "SiH(N(CH3)2)3 + GeH4 → SiH2(N(CH3)2)2 + GeH3N(CH3)2", "ωB97M-V": 136.1, "PW6B95-D3(BJ)": 128.2, "PBE0-D3(BJ)": 123.4, "r²SCAN-D4": 127.8}, {"member": "SiH(N(CH3)2)3 + HBr → SiHBr(N(CH3)2)2 + HN(CH3)2", "note": "Its own record has doubts.", "ωB97M-V": -19.9, "PW6B95-D3(BJ)": -23.2, "PBE0-D3(BJ)": -26.2, "r²SCAN-D4": -22.6}, {"member": "SiH(N(CH3)2)3 + HCOOH → SiH(N(CH3)2)2(OCHO) + HN(CH3)2", "note": "Its own record has doubts.", "ωB97M-V": -26.9, "PW6B95-D3(BJ)": -25.7, "PBE0-D3(BJ)": -29.3, "r²SCAN-D4": -36.8}, {"member": "SiH(N(CH3)2)3 + HCl → SiHCl(N(CH3)2)2 + HN(CH3)2", "note": "Its own record has doubts.", "ωB97M-V": 1.3, "PW6B95-D3(BJ)": -2.3, "PBE0-D3(BJ)": -2.1, "r²SCAN-D4": -1.8}, {"member": "SiH(N(CH3)2)3 + HI → SiHI(N(CH3)2)2 + HN(CH3)2", "note": "Its own record has doubts.", "ωB97M-V": -16.2, "PW6B95-D3(BJ)": -22.9, "PBE0-D3(BJ)": -25.8, "r²SCAN-D4": -19.5}, {"member": "SiH(N(CH3)2)3 + N2H4 → SiH(N(CH3)2)2(NHNH2) + HN(CH3)2", "ωB97M-V": 104.3, "PW6B95-D3(BJ)": 102.5, "PBE0-D3(BJ)": 93.8, "r²SCAN-D4": 88.9}, {"member": "SiH(N(CH3)2)3 + PH3 → CH3N(CH3)SiH(PH2)N(CH3)CH3 + HN(CH3)2", "ωB97M-V": 138.2, "PW6B95-D3(BJ)": 133.2, "PBE0-D3(BJ)": 124.7, "r²SCAN-D4": 130.9}, {"member": "SiH(N(CH3)2)3 + Si2H6 → CH3N(CH3)SiH(SiH3)N(CH3)CH3 + SiH3N(CH3)2", "ωB97M-V": 159.8, "PW6B95-D3(BJ)": 148.7, "PBE0-D3(BJ)": 154.7, "r²SCAN-D4": 164.3}, {"member": "SiH(N(CH3)2)3 + Si2H6 → SiH2(N(CH3)2)2 + CH3N(CH3)SiH2SiH3", "ωB97M-V": 90.7, "PW6B95-D3(BJ)": 82.8, "PBE0-D3(BJ)": 82.3, "r²SCAN-D4": 90.5}, {"member": "SiH(N(CH3)2)3 + SiH2Cl2 → SiHCl(N(CH3)2)2 + SiH2ClN(CH3)2", "note": "Its own record has doubts.", "ωB97M-V": 36.5, "PW6B95-D3(BJ)": 33.4, "PBE0-D3(BJ)": 34.5, "r²SCAN-D4": 40.8}, {"member": "SiH(N(CH3)2)3 + SiH4 → CH3N(CH3)SiH(SiH3)N(CH3)CH3 + HN(CH3)2", "ωB97M-V": 181.4, "PW6B95-D3(BJ)": 172.5, "PBE0-D3(BJ)": 162.7, "r²SCAN-D4": 174.0}, {"member": "SiH(N(CH3)2)3 + Zn(C2H5)2 → SiH(CH2CH3)(N(CH3)2)2 + Zn(N(CH3)2)(C2H5)", "ωB97M-V": 81.8, "PW6B95-D3(BJ)": 75.4, "PBE0-D3(BJ)": 80.9, "r²SCAN-D4": 80.5}], "agreement": {"margin": 4.0, "all methods": {"on_each_member's_sign": {"agree": 16, "disagree": 0, "too_close_to_tell": 1}, "on_each_pair's_order": {"agree": 129, "disagree": 0, "too_close_to_tell": 7}}, "PW6B95-D3(BJ) against ωB97M-V": {"on_each_member's_sign": {"agree": 16, "disagree": 0, "too_close_to_tell": 1}, "on_each_pair's_order": {"agree": 131, "disagree": 0, "too_close_to_tell": 5}, "mean_difference": -5.86, "mean_absolute_difference_as_percent_of_the_mean_size": 8.3, "mean_absolute_difference_in_changes_between_members_as_percent_of_their_mean_size": 5.8}, "PBE0-D3(BJ) against ωB97M-V": {"on_each_member's_sign": {"agree": 16, "disagree": 0, "too_close_to_tell": 1}, "on_each_pair's_order": {"agree": 130, "disagree": 0, "too_close_to_tell": 6}, "mean_difference": -8.35, "mean_absolute_difference_as_percent_of_the_mean_size": 11.4, "mean_absolute_difference_in_changes_between_members_as_percent_of_their_mean_size": 7.1}, "r²SCAN-D4 against ωB97M-V": {"on_each_member's_sign": {"agree": 16, "disagree": 0, "too_close_to_tell": 1}, "on_each_pair's_order": {"agree": 133, "disagree": 0, "too_close_to_tell": 3}, "mean_difference": -5.48, "mean_absolute_difference_as_percent_of_the_mean_size": 8.9, "mean_absolute_difference_in_changes_between_members_as_percent_of_their_mean_size": 7.4}}}]}